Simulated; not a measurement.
{"series": "O replaced by 2 X (1.5 per nm², or 2/3 for each (1×1) cell of the unreconstructed face), on bare monoclinic ZrO₂(-111)", "what_changes": "the halogen X", "about": "These values are gathered from the members' own records, and the series may have further members that aren't given here. A pair of members is compared in the methods that have both. The methods disagree on it if two put it in opposite orders, each by more than any stated margin, and it's otherwise too close to tell if one is within that margin. Signs are counted likewise. A percentage is null where the mean size is within the margin. Agreement between methods doesn't show that they're right.", "quantities": [{"quantity": "the mean energy of O(surface) + 2 HX(g) → 2 X(surface) + H₂O(g), in eV", "methods_and_checks": ["r²SCAN+rVV10, on the lowest structures that a search on learned potentials and DFT's relaxations found. A mean or a change counts from the starting surface. RPBE, rev-vdW-DF2 and HSE06 are single points on the r²SCAN+rVV10 structures and lattice, and of those only rev-vdW-DF2 has dispersion. The cell keeps the untreated lattice, so a modified layer can be strained. Energies have no zero-point, thermal or spin–orbit terms, and none is a barrier. These values haven't been checked against measurements."], "members": [{"member": "F", "note": "The added atoms lie on the surface, and break none of its back bonds.", "r²SCAN+rVV10": -2.6, "RPBE": -1.82, "rev-vdW-DF2": -2.29, "HSE06": -2.22}, {"member": "Cl", "note": "The added atoms lie on the surface, and break none of its back bonds.", "r²SCAN+rVV10": -2.34, "RPBE": -1.26, "rev-vdW-DF2": -2.03, "HSE06": -1.96}, {"member": "Br", "note": "The added atoms lie on the surface, and break none of its back bonds.", "r²SCAN+rVV10": -2.41, "RPBE": -1.24, "rev-vdW-DF2": -2.06, "HSE06": -2.0}], "agreement": {"margin": 0.03, "all methods": {"on_each_member's_sign": {"agree": 3, "disagree": 0}, "on_each_pair's_order": {"agree": 2, "disagree": 0, "too_close_to_tell": 1}}, "RPBE against r²SCAN+rVV10": {"on_each_member's_sign": {"agree": 3, "disagree": 0}, "on_each_pair's_order": {"agree": 2, "disagree": 0, "too_close_to_tell": 1}, "mean_difference": 1.01, "mean_absolute_difference_as_percent_of_the_mean_size": 41.2, "mean_absolute_difference_in_changes_between_members_as_percent_of_their_mean_size": 150.0}, "rev-vdW-DF2 against r²SCAN+rVV10": {"on_each_member's_sign": {"agree": 3, "disagree": 0}, "on_each_pair's_order": {"agree": 2, "disagree": 0, "too_close_to_tell": 1}, "mean_difference": 0.323, "mean_absolute_difference_as_percent_of_the_mean_size": 13.2, "mean_absolute_difference_in_changes_between_members_as_percent_of_their_mean_size": 15.4}, "HSE06 against r²SCAN+rVV10": {"on_each_member's_sign": {"agree": 3, "disagree": 0}, "on_each_pair's_order": {"agree": 3, "disagree": 0}, "mean_difference": 0.39, "mean_absolute_difference_as_percent_of_the_mean_size": 15.9, "mean_absolute_difference_in_changes_between_members_as_percent_of_their_mean_size": 11.5}}}, {"quantity": "the rise of the vacuum level over the slab's inside, in eV", "methods_and_checks": ["r²SCAN+rVV10, on the lowest structures that a search on learned potentials and DFT's relaxations found. A mean or a change counts from the starting surface. RPBE, rev-vdW-DF2 and HSE06 are single points on the r²SCAN+rVV10 structures and lattice, and of those only rev-vdW-DF2 has dispersion. The cell keeps the untreated lattice, so a modified layer can be strained. Energies have no zero-point, thermal or spin–orbit terms, and none is a barrier. These values haven't been checked against measurements."], "members": [{"member": "F", "r²SCAN+rVV10": 0.13, "RPBE": 0.15, "rev-vdW-DF2": 0.14, "HSE06": 0.14}, {"member": "Cl", "r²SCAN+rVV10": 0.68, "RPBE": 0.7, "rev-vdW-DF2": 0.62, "HSE06": 0.68}, {"member": "Br", "r²SCAN+rVV10": 0.77, "RPBE": 0.77, "rev-vdW-DF2": 0.69, "HSE06": 0.77}], "agreement": {"margin": 0.03, "all methods": {"on_each_member's_sign": {"agree": 3, "disagree": 0}, "on_each_pair's_order": {"agree": 3, "disagree": 0}}, "RPBE against r²SCAN+rVV10": {"on_each_member's_sign": {"agree": 3, "disagree": 0}, "on_each_pair's_order": {"agree": 3, "disagree": 0}, "mean_difference": 0.0133, "mean_absolute_difference_as_percent_of_the_mean_size": 2.5, "mean_absolute_difference_in_changes_between_members_as_percent_of_their_mean_size": 3.1}, "rev-vdW-DF2 against r²SCAN+rVV10": {"on_each_member's_sign": {"agree": 3, "disagree": 0}, "on_each_pair's_order": {"agree": 3, "disagree": 0}, "mean_difference": -0.0433, "mean_absolute_difference_as_percent_of_the_mean_size": 9.5, "mean_absolute_difference_in_changes_between_members_as_percent_of_their_mean_size": 14.1}, "HSE06 against r²SCAN+rVV10": {"on_each_member's_sign": {"agree": 3, "disagree": 0}, "on_each_pair's_order": {"agree": 3, "disagree": 0}, "mean_difference": 0.00333, "mean_absolute_difference_as_percent_of_the_mean_size": 0.6, "mean_absolute_difference_in_changes_between_members_as_percent_of_their_mean_size": 1.6}}}, {"quantity": "the energy to take off ZrX₄(g), in eV", "methods_and_checks": ["r²SCAN+rVV10. Each value is one local removal from the lowest structure that a search found, with ligands from within 5 Å. What stays behind was only relaxed, so a value is an upper bound, and can jump by several eV between members with the atom that was within reach and how well its hole heals. All the methods share those structures, so their agreement doesn't make such a jump a trend in etching. None has been checked against a measurement. RPBE, rev-vdW-DF2 and HSE06 are single points on the r²SCAN+rVV10 structures and lattice, and of those only rev-vdW-DF2 has dispersion. The cell keeps the untreated lattice, so a modified layer can be strained. Energies have no zero-point, thermal or spin–orbit terms, and none is a barrier."], "members": [{"member": "F", "note": "Bonds cut: 6 Zr–O and 6 Zr–F. It had none of its 4 ligands, and took 4 from other atoms.", "r²SCAN+rVV10": 7.96, "RPBE": 4.02, "rev-vdW-DF2": 6.83, "HSE06": 6.38}, {"member": "Cl", "note": "Bonds cut: 6 Zr–O and 8 Zr–Cl. It had none of its 4 ligands, and took 4 from other atoms. With the rest in its lowest known form it would be 8.24 eV in r²SCAN+rVV10.", "r²SCAN+rVV10": 8.75, "RPBE": 4.37, "rev-vdW-DF2": 7.69, "HSE06": 7.08}, {"member": "Br", "note": "Bonds cut: 6 Zr–O and 8 Zr–Br. It had none of its 4 ligands, and took 4 from other atoms. With the rest in its lowest known form it would be 8.28 eV in r²SCAN+rVV10.", "r²SCAN+rVV10": 8.8, "RPBE": 4.29, "rev-vdW-DF2": 7.7, "HSE06": 7.07}], "agreement": {"margin": 0.03, "all methods": {"on_each_member's_sign": {"agree": 3, "disagree": 0}, "on_each_pair's_order": {"agree": 2, "disagree": 1}}, "RPBE against r²SCAN+rVV10": {"on_each_member's_sign": {"agree": 3, "disagree": 0}, "on_each_pair's_order": {"agree": 2, "disagree": 1}, "mean_difference": -4.28, "mean_absolute_difference_as_percent_of_the_mean_size": 50.3, "mean_absolute_difference_in_changes_between_members_as_percent_of_their_mean_size": 67.9}, "rev-vdW-DF2 against r²SCAN+rVV10": {"on_each_member's_sign": {"agree": 3, "disagree": 0}, "on_each_pair's_order": {"agree": 2, "disagree": 0, "too_close_to_tell": 1}, "mean_difference": -1.1, "mean_absolute_difference_as_percent_of_the_mean_size": 12.9, "mean_absolute_difference_in_changes_between_members_as_percent_of_their_mean_size": 8.3}, "HSE06 against r²SCAN+rVV10": {"on_each_member's_sign": {"agree": 3, "disagree": 0}, "on_each_pair's_order": {"agree": 2, "disagree": 0, "too_close_to_tell": 1}, "mean_difference": -1.66, "mean_absolute_difference_as_percent_of_the_mean_size": 19.5, "mean_absolute_difference_in_changes_between_members_as_percent_of_their_mean_size": 17.9}}}]}